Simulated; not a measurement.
{"material": "P3₁21 GeO₂(10-11) on Fd-3m C(110)", "family": "junctions of semiconductors and insulators", "design": {"substrate": "C", "film": "GeO2 P3_121", "fit": 1}, "method": "One abrupt interface between two stoichiometric slabs in vacuum, at 0 K, with the film strained to the substrate. Indices are on the axes of each space group's standard setting. Each crystal was relaxed beforehand in r²SCAN+rVV10 in VASP. The learned potential PET-MAD ranked its faces and endings, and with D3 chose the arrangement, and but for magnetic metals and some other magnets set the film's thinning and inner displacements and each slab's far face, which DFT holds as they are. r²SCAN+rVV10 in our DFT code (PAW, 480 eV, dipole correction) relaxed up to 6 Å on each side of the interface, and the same atoms of each slab alone, for up to three pairs of endings. The values are those of the pair with the highest work of separation less the cost of its two cuts, which is the potential's. A bare slab of diamond, Si, Ge or SiC is then run again, as a single point, from alternating spins on its atoms that lack a fourth neighbour. If that lowers it by over 0.02 J/m², the joined cell is run from the same start. A cell that spin lowers by over 0.005 J/m², and leaves with a force of over 0.3 eV/Å, is relaxed again with it, and each cell's lowest state counts. That is done for the first pair of endings, and for any other that trails it by less than the first's bare slabs gain plus 0.15 J/m², and their ranking then counts each joined cell's gain too. Band edges are those of the unstrained bulk crystals in HSE06, plus any spin–orbit shift, lined up by the atoms' potentials in each slab's middle, and followed to the interface along any field there. The spin–orbit shifts of GeO₂ are from r²SCAN in VASP.", "check_against_measurements": {"summary": "The valence offsets were compared with published measurements on 103 pairs, whatever face was measured, and the conduction offsets on 40, many of them derived from measured gaps. They were 0.91 and 0.93 eV off (root mean square). Half of the valence offsets were within 0.38 eV, but 19 missed by over 1 eV, and the worst by 3.9 eV. Sorted afterwards, those with a face that is said to be made neutral by a partly filled plane, or with a warning of a field, did no better than predicting no change, and those with a gap of over 6 eV were about 1.2 eV off. The work and the dipole are unchecked. About a fifth of the library was added after this comparison: most of its magnets, ordered alloys and semimetals, every crystal of over 24 atoms, and those with Pr, Nd or a noble gas.", "properties": {"valence offset": {"bar": "missed, with a mean error in a change of 0.92 eV, against a bar of 0.35 and 1.76 for predicting no change", "least_change_taken_as_resolved": "0.95 eV"}, "conduction offset": {"bar": "missed, with a mean error in a change of 0.70 eV, against a bar of 0.35 and 1.42 for predicting no change", "least_change_taken_as_resolved": "0.95 eV"}}}, "known_limit": "Our DFT code often warns that a k-mesh, which is shifted off Γ, lacks the crystal's symmetry. For 107 bulk crystals with that warning, the HSE06 gaps were within 0.1 eV of VASP's. Its effect on the slabs is untested.", "warnings": ["Nothing tests how far the two crystals would react in time, or whether this interface could be grown. Other faces, endings or oxygen contents can give very different values."], "caution": "Some of these results are doubtful; see the notes after them.", "substrate": {"formula": "C", "space_group": "Fd-3m", "lattice_lengths_A": [3.559, 3.559, 3.559], "face": "(110)", "cells_in_the_ending": 1, "outer_planes_before_relaxing": "C₂, C₂ at 1.3 Å, C₂ at 2.5 Å", "hse06_gap_eV": 5.3, "r2scan_rvv10_gap_without_spin_orbit_coupling_eV": 4.34, "spin_orbit_coupling_included": false, "bare_ionisation_energy_eV": 6.66, "bare_electron_affinity_eV": 1.35}, "film": {"formula": "GeO2", "space_group": "P3_121", "lattice_lengths_A": [4.927, 4.927, 5.651], "face": "(10-11)", "cells_in_the_ending": 1, "outer_planes_before_relaxing": "O, GeO at 0.9 Å, GeO₂ at 1.3 Å, GeO at 1.8 Å", "on_the_relaxed_bare_face": "each element's outermost atom lies at a depth of 0.0 Å for O and 1.0 Å for Ge", "note": "The lattice lengths are the unstrained crystal's, and the bare levels the strained film's.", "hse06_gap_eV": 5.43, "r2scan_rvv10_gap_without_spin_orbit_coupling_eV": 4.14, "spin_orbit_coupling_included": true, "bare_ionisation_energy_eV": null, "bare_electron_affinity_eV": null}, "fit": "1 cell of GeO₂(10-11) on 4 of C(110), with [1-210] along [1-10], in 35.8 Å² and 150 atoms; the film is strained by +2.1% and +0.5% in the plane and −0.6% along its normal", "values": {"valence_offset_eV": -2.54, "conduction_offset_eV": -2.41, "work_of_separation_J_per_m2": null, "shortest_distance_across_A": 1.39, "interface_dipole_eV": null, "alignment": "staggered (type II), with the lower conduction edge in GeO₂ and the higher valence edge in C"}, "standard_errors": {}, "definitions": {"valence_offset_eV": "The film's valence edge less the substrate's.", "conduction_offset_eV": "The film's conduction edge less the substrate's.", "work_of_separation_J_per_m2": "The energy to part the interface into two relaxed slabs, with the film still strained.", "shortest_distance_across_A": "The shortest distance between an atom of the substrate and one of the film.", "interface_dipole_eV": "How far joining raises the film's levels against the substrate's, from where a common vacuum level puts them."}, "search": ["C ends, before relaxing and in one cell of its face, in C₂, C₂ at 1.3 Å, C₂ at 2.5 Å", "GeO₂ ends, before relaxing and in one cell of its face, in O, GeO at 0.9 Å, GeO₂ at 1.3 Å, GeO at 1.8 Å", "the far face of C, away from the interface, is capped with hydrogen, which the count of atoms includes", "GeO₂ is chiral, and the search may have laid it in either hand"], "other_endings": [], "bonding": "shortest distance across 1.39 Å (O–C, the film's atom first); contacts within 1.17 times their covalent radii and 0.7 Å of both atoms' shortest: O–C 2.8 per nm² at 1.39 Å, Ge–C 2.8 per nm² at 2.08 Å", "structure": {"cell_A": [[-5.033, 0.0, 0.0], [-2.516, -7.118, 0.0], [0.0, 0.0, 48.0]], "symbols": "C C C C C C C C C C C C C C C C C C C C C C H H C C C C C C C C C C C C C C C C C C C C C C H H C C C C C C C C C C C C C C C C C C C C C C H H C C C C C C C C C C C C C C C C C C C C C C H H O O Ge O Ge O Ge O O O O Ge O Ge O Ge O O O O Ge O Ge O Ge O O O O Ge O Ge O Ge O O O O Ge O Ge O Ge O O O O Ge O Ge O Ge O O", "substrate_atoms": 96, "positions_from_the_learned_potential_A": [[-3.77, -0.91, 7.74], [-5.03, -1.76, 7.74], [-5.03, -2.67, 8.97], [-3.78, -3.56, 8.97], [-3.78, -0.89, 10.23], [-5.03, -1.78, 10.23], [-5.03, -2.67, 11.48], [-3.77, -3.56, 11.48], [-3.77, -0.89, 12.74], [-5.03, -1.78, 12.74], [-5.03, -2.67, 14.0], [-3.77, -3.56, 14.0], [-3.77, -0.89, 15.26], [-5.03, -1.78, 15.26], [-5.03, -2.67, 16.51], [-3.77, -3.56, 16.51], [-3.77, -0.89, 17.77], [-5.03, -1.78, 17.77], [-5.03, -2.7, 19.03], [-3.78, -3.56, 19.04], [-3.78, -1.03, 20.07], [-5.04, -1.68, 20.16], [-3.78, -0.31, 6.83], [-5.03, -2.36, 6.83], [-1.26, -0.91, 7.74], [-2.52, -1.76, 7.74], [-2.52, -2.67, 8.97], [-1.26, -3.56, 8.97], [-1.26, -0.89, 10.23], [-2.52, -1.78, 10.23], [-2.52, -2.67, 11.48], [-1.26, -3.56, 11.48], [-1.26, -0.89, 12.74], [-2.52, -1.78, 12.74], [-2.52, -2.67, 14.0], [-1.26, -3.56, 14.0], [-1.26, -0.89, 15.26], [-2.52, -1.78, 15.26], [-2.52, -2.67, 16.51], [-1.26, -3.56, 16.51], [-1.26, -0.89, 17.77], [-2.52, -1.78, 17.77], [-2.52, -2.68, 19.02], [-1.26, -3.54, 19.04], [-1.27, -1.04, 20.1], [-2.54, -1.76, 20.28], [-1.26, -0.31, 6.83], [-2.52, -2.36, 6.83], [-3.77, -4.47, 7.74], [-5.03, -5.32, 7.74], [-5.03, -6.23, 8.97], [-3.78, -7.12, 8.97], [-3.78, -4.45, 10.23], [-5.03, -5.34, 10.23], [-5.03, -6.23, 11.48], [-1.26, 0.0, 11.48], [-3.77, -4.45, 12.74], [-5.03, -5.34, 12.74], [-5.03, -6.23, 14.0], [-1.26, 0.0, 14.0], [-3.77, -4.45, 15.26], [-5.03, -5.34, 15.26], [-5.03, -6.23, 16.51], [-1.26, 0.0, 16.51], [-3.77, -4.45, 17.77], [-5.03, -5.33, 17.77], [-5.02, -6.2, 19.04], [-3.79, -7.08, 19.08], [-3.73, -4.41, 20.31], [-5.04, -5.27, 20.34], [-3.78, -3.87, 6.83], [-5.03, -5.92, 6.83], [-6.29, -4.47, 7.74], [-2.52, -5.32, 7.74], [-2.52, -6.23, 8.97], [-6.29, -7.12, 8.97], [-6.29, -4.45, 10.23], [-2.52, -5.34, 10.23], [-2.52, -6.23, 11.48], [-3.77, 0.0, 11.48], [-6.29, -4.45, 12.74], [-2.52, -5.34, 12.74], [-2.52, -6.23, 14.0], [-3.77, 0.0, 14.0], [-6.29, -4.45, 15.26], [-2.52, -5.34, 15.26], [-2.52, -6.23, 16.51], [-3.77, 0.0, 16.51], [-6.29, -4.45, 17.76], [-2.52, -5.34, 17.77], [-2.52, -6.25, 19.07], [-6.28, -7.07, 19.07], [-6.31, -4.54, 20.13], [-2.49, -5.2, 20.15], [-6.29, -3.87, 6.83], [-2.52, -5.92, 6.83], [-3.22, -5.94, 41.17], [-6.31, -3.81, 40.47], [-3.29, -0.77, 39.1], [-4.18, -2.01, 39.9], [-2.32, -5.19, 40.02], [-1.63, -1.05, 39.35], [-5.77, -2.56, 39.44], [-6.21, -6.24, 39.02], [-3.12, -4.48, 38.55], [-5.7, -3.04, 37.74], [-3.61, -1.1, 37.15], [-2.98, -5.1, 36.95], [-3.89, -6.59, 36.72], [-4.61, -2.54, 36.51], [-6.45, -5.42, 36.23], [-5.49, -6.84, 36.09], [-3.56, -3.78, 35.94], [-5.55, -2.01, 35.16], [-3.03, -0.31, 34.46], [-3.57, -5.63, 33.69], [-5.45, -2.53, 33.49], [-6.33, -4.03, 33.27], [-4.54, -6.98, 33.12], [-3.82, -2.81, 32.96], [-2.94, -4.31, 32.74], [-1.04, -1.2, 32.55], [-5.55, -6.54, 31.77], [-3.03, -4.84, 31.08], [-6.08, -3.05, 30.3], [-5.45, -7.06, 30.1], [-3.82, -1.44, 29.88], [-2.02, -4.39, 29.73], [-1.3, -0.22, 29.57], [-5.45, -1.72, 29.36], [-6.07, -5.73, 29.16], [-3.03, -3.95, 28.38], [-5.55, -2.26, 27.69], [-3.6, -0.49, 26.7], [-2.93, -4.49, 26.72], [-3.79, -6.0, 26.44], [-4.59, -1.87, 26.29], [-6.31, -4.75, 26.25], [-5.44, -6.22, 25.9], [-3.58, -3.2, 25.78], [-0.7, -1.61, 24.99], [-5.48, -6.46, 24.17], [-3.37, -4.68, 23.12], [-5.47, -1.88, 23.28], [-1.28, -3.22, 22.52], [-4.31, -6.1, 22.94], [-3.77, -2.02, 22.91], [-3.0, -3.29, 21.98], [-0.83, -0.36, 22.54], [-5.22, -6.12, 21.41]], "relaxed_positions_A": [[-3.77, -0.91, 7.74], [-5.03, -1.76, 7.74], [-5.03, -2.67, 8.97], [-3.78, -3.56, 8.97], [-3.78, -0.89, 10.23], [-5.03, -1.78, 10.23], [-5.03, -2.67, 11.48], [-3.77, -3.56, 11.48], [-3.77, -0.89, 12.74], [-5.03, -1.78, 12.74], [-5.03, -2.67, 14.0], [-3.77, -3.56, 14.0], [-3.77, -0.89, 15.26], [-5.03, -1.78, 15.26], [-5.03, -2.67, 16.51], [-3.77, -3.56, 16.51], [-3.77, -0.89, 17.77], [-5.03, -1.78, 17.77], [-5.03, -2.72, 19.05], [-3.78, -3.58, 19.07], [-3.77, -1.0, 20.09], [-5.03, -1.69, 20.13], [-3.78, -0.31, 6.83], [-5.03, -2.36, 6.83], [-1.26, -0.91, 7.74], [-2.52, -1.76, 7.74], [-2.52, -2.67, 8.97], [-1.26, -3.56, 8.97], [-1.26, -0.89, 10.23], [-2.52, -1.78, 10.23], [-2.52, -2.67, 11.48], [-1.26, -3.56, 11.48], [-1.26, -0.89, 12.74], [-2.52, -1.78, 12.74], [-2.52, -2.67, 14.0], [-1.26, -3.56, 14.0], [-1.26, -0.89, 15.26], [-2.52, -1.78, 15.26], [-2.52, -2.67, 16.51], [-1.26, -3.56, 16.51], [-1.26, -0.89, 17.77], [-2.52, -1.79, 17.77], [-2.52, -2.72, 19.05], [-1.26, -3.56, 19.03], [-1.26, -1.0, 20.1], [-2.52, -1.71, 20.15], [-1.26, -0.31, 6.83], [-2.52, -2.36, 6.83], [-3.77, -4.47, 7.74], [-5.03, -5.32, 7.74], [-5.03, -6.23, 8.97], [-3.78, -7.12, 8.97], [-3.78, -4.45, 10.23], [-5.03, -5.34, 10.23], [-5.03, -6.23, 11.48], [-1.26, 0.0, 11.48], [-3.77, -4.45, 12.74], [-5.03, -5.34, 12.74], [-5.03, -6.23, 14.0], [-1.26, 0.0, 14.0], [-3.77, -4.45, 15.26], [-5.03, -5.34, 15.26], [-5.03, -6.23, 16.51], [-1.26, 0.0, 16.51], [-3.77, -4.46, 17.78], [-5.03, -5.34, 17.78], [-5.02, -6.2, 19.05], [-3.77, -7.07, 19.06], [-3.74, -4.46, 20.36], [-5.05, -5.3, 20.35], [-3.78, -3.87, 6.83], [-5.03, -5.92, 6.83], [-6.29, -4.47, 7.74], [-2.52, -5.32, 7.74], [-2.52, -6.23, 8.97], [-6.29, -7.12, 8.97], [-6.29, -4.45, 10.23], [-2.52, -5.34, 10.23], [-2.52, -6.23, 11.48], [-3.77, 0.0, 11.48], [-6.29, -4.45, 12.74], [-2.52, -5.34, 12.74], [-2.52, -6.23, 14.0], [-3.77, 0.0, 14.0], [-6.29, -4.45, 15.26], [-2.52, -5.34, 15.26], [-2.52, -6.23, 16.51], [-3.77, 0.0, 16.51], [-6.29, -4.45, 17.76], [-2.51, -5.33, 17.77], [-2.51, -6.22, 19.05], [-6.29, -7.06, 19.06], [-6.3, -4.51, 20.18], [-2.49, -5.26, 20.2], [-6.29, -3.87, 6.83], [-2.52, -5.92, 6.83], [-3.43, -6.17, 41.22], [-6.52, -4.04, 40.52], [-3.51, -1.0, 39.15], [-4.4, -2.24, 39.95], [-2.53, -5.42, 40.07], [-1.85, -1.28, 39.4], [-5.99, -2.79, 39.49], [-6.43, -6.47, 39.08], [-3.34, -4.71, 38.6], [-5.91, -3.27, 37.79], [-3.83, -1.33, 37.2], [-3.19, -5.33, 37.0], [-4.11, -6.82, 36.77], [-4.83, -2.77, 36.56], [-6.66, -5.65, 36.28], [-5.7, -7.07, 36.15], [-3.77, -4.01, 35.99], [-5.77, -2.23, 35.21], [-3.25, -0.54, 34.51], [-3.79, -5.86, 33.74], [-5.67, -2.76, 33.54], [-6.55, -4.26, 33.32], [-4.75, -7.21, 33.17], [-4.03, -3.04, 33.01], [-3.15, -4.54, 32.79], [-1.26, -1.43, 32.6], [-5.77, -6.77, 31.82], [-3.25, -5.07, 31.13], [-6.3, -3.28, 30.35], [-5.67, -7.29, 30.16], [-4.03, -1.67, 29.93], [-2.24, -4.62, 29.78], [-1.52, -0.45, 29.63], [-5.67, -1.95, 29.41], [-6.29, -5.96, 29.22], [-3.25, -4.18, 28.44], [-5.76, -2.48, 27.74], [-3.82, -0.68, 26.77], [-3.14, -4.7, 26.76], [-4.01, -6.2, 26.46], [-4.8, -2.07, 26.35], [-6.52, -4.95, 26.29], [-5.66, -6.43, 25.93], [-3.77, -3.37, 25.84], [-0.93, -1.85, 25.08], [-5.74, -6.69, 24.2], [-3.64, -4.87, 23.36], [-5.68, -2.04, 23.36], [-1.53, -3.36, 22.61], [-4.55, -6.3, 23.0], [-3.99, -2.21, 22.97], [-3.25, -3.59, 22.19], [-0.93, -0.47, 22.71], [-5.29, -6.17, 21.42]], "largest_force_eV_per_A": 0.113}, "spins_of_the_dangling_bonds": ["from a start with alternating spins, and in our DFT code's spheres, the 8 atoms with dangling bonds on C's joining face keep 0.26 µB, of both signs, when it's bare, and 0.02 to 0.29 µB, of both signs, in the joined cell", "spin on the dangling bonds of its joining face lowers C's bare slab by 0.33 J/m², once it's relaxed again", "starting the dangling bonds with spin lowers the joined cell by 0.19 J/m², once it's relaxed again"], "notes_on_the_results": {"warnings": ["Alone, the slab of C has states deep in its gap, as a face that isn't fully reconstructed does. Its bare levels, the dipole and the work may therefore be far from a real surface's, and so may the line-up where the crystals hardly bond.", "The slab of GeO₂ carries a field, by which its levels are put 0.30 eV higher at the interface than in its middle. The values are less sure for that.", "Alone, the slab of GeO₂ has states deep in its gap, as a face that isn't fully reconstructed does. Its bare levels, the dipole and the work may therefore be far from a real surface's, and so may the line-up where the crystals hardly bond.", "Alone, the slab of GeO₂ has rearranged, moving an atom of Ge by 1.2 Å. Its bare levels are that slab's, and the work is measured against it.", "The dangling bonds' spins were started only in the collinear ways that the method names, on structures that were found without them. r²SCAN often favours magnetism too much, and the real face may have none."], "why_null": "Values of bare_ionisation_energy_eV, bare_electron_affinity_eV, work_of_separation_J_per_m2 and interface_dipole_eV that aren't known to be sound are left out."}, "run_times": ["structure search with the learned potential PET-MAD and D3 (150 atoms): 698 s on 16 vCPUs (AMD EPYC).", "r²SCAN+rVV10 potentials and edges of a bulk crystal in our DFT code, 2 runs (2 to 9 atoms): 4 to 7 s each on 16 vCPUs (AMD EPYC).", "HSE06 band edges of a bulk crystal in our DFT code, 2 runs (2 to 9 atoms): 4 to 9 s each on 16 vCPUs (AMD EPYC).", "r²SCAN+rVV10 relaxation of a slab in our DFT code, 3 runs (54 to 150 atoms): 111 to 428 s each on 16 vCPUs (AMD EPYC).", "r²SCAN+rVV10 single point of a slab in our DFT code, 3 runs (54 to 150 atoms): 24 to 108 s each on 16 vCPUs (AMD EPYC).", "r²SCAN+rVV10 single point of a slab, from further starts of its spins, in our DFT code, 4 runs (96 to 150 atoms): 57 to 510 s each on 16 vCPUs (AMD EPYC, Intel Xeon).", "r²SCAN+rVV10 relaxation of a slab, from further starts of its spins, in our DFT code (96 atoms): 375 s on 16 vCPUs (Intel Xeon).", "r²SCAN+rVV10 relaxation of a slab, from further starts of its spins, in our DFT code (150 atoms): 2,271 s on 16 vCPUs (AMD EPYC).", "HSE06 band edges of C, at listed points and over the zone, in our DFT code (2 atoms): 6 s on 16 vCPUs (AMD EPYC).", "HSE06 band edges of GeO₂, at listed points and over the zone, in our DFT code (9 atoms): 12 s on 16 vCPUs (Intel Xeon)."]}